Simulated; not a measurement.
{"formula": "Ac3Al5SnO14", "space_group": "P321", "property": "Bader charges", "method": {"name": "r²SCAN, with Bader's analysis of the density", "program": "our DFT code", "known_error": "In our tests on over 100 crystals, our DFT code's and VASP's mean charges of an element differed by 0.01 e in the median, and by about 0.3 e at most, in perchlorates, where our DFT code's match a calculation with all the electrons."}, "notes": ["Sites are numbered by element in the order of the structure's list, and are given only where an element's atoms differ by 0.05 e or more.", "A Bader charge is not an oxidation state: in a salt it's usually smaller, and in an alloy it also counts how the atoms share the space.", "Our own script averages the atoms' charges, and gives any maximum of the density on a bond between two like atoms of a non-metal or metalloid to those atoms.", "The values leave out spin–orbit coupling.", "The remaining notes are on the crystal's structure and ground state.", "The gap in r²SCAN is typically 20 to 30% too narrow, by our tests."], "structure": {"cell": {"a": 8.341, "c": 5.1}, "sites": [["Al", "2d", "1/3", "2/3", 0.0263], ["Al", "3e", 0.2518, 0, 0], ["Ac", "3f", 0.5725, 0, 0.5], ["Sn", "1b", 0, 0, 0.5], ["O", "2d", "1/3", "2/3", 0.6861], ["O", "6g", 0.0995, 0.8717, 0.7421], ["O", "6g", 0.1577, 0.4606, 0.1665]], "relaxed_in": "r²SCAN", "starting_structure": "a guess, made by putting other elements into another crystal's structure, and relaxing or resizing it with learned potentials"}, "values": {"mean_charges_e": {"Al": 2.56, "Ac": 2.35, "Sn": 2.58, "O": -1.6}, "charges_of_unlike_sites_e": {"O1": -1.6, "O2": -1.53, "O3": -1.67}, "mean_basin_volumes_Å3": {"Al": 3.5, "Ac": 21.7, "Sn": 9.6, "O": 15.3}}, "ground_state": {"method": "r²SCAN", "program": "our DFT code", "energy_above_hull_meV_per_atom": 0, "magnetic_order": "none"}, "run_times": {"this_property": ["Our DFT code, r²SCAN single point with Bader charges (23 atoms, 180 k-points): 62 s on 4 vCPUs (Intel Xeon)."]}}